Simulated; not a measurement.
{"film": "amorphous In–Zn oxide (In:Zn = 1:1)", "defect": "an added H₂ molecule", "series": "H₂ molecules in amorphous In–Zn oxide (In:Zn = 1:1), from site to site", "method": "Plane-wave PAW DFT in our DFT code, at the one k-point (¼, ¼, ¼) and at the film's own fixed lattice. r²SCAN found the structures, with the middle of a smooth cutoff at 330 eV in the searches and then at 540 eV. HSE06, DD-PBE0 and HISS are single points at those structures, at 510 eV. DD-PBE0 has 1/ε∞ = 0.248 of exact exchange, by the film's calculated ε∞, and HISS is a double range-separated hybrid. An even number of electrons was relaxed without spin, and then tested for a lower magnetic state in r²SCAN, but in the hybrids only at saddles with a narrow gap. \"HSE06, relaxed\" is no single point, but has each structure converged again in HSE06. At each charge DFT relaxed starting structures about the site, and for a full shell that stayed there a learned potential proposed more. The lowest form at the site was taken, which needn't be the lowest in the cell. Where hops were searched, it then settled, step by step, into any lower minimum that it reaches with its electrons kept, either over less than 0.2 eV or, if that minimum is no hop away, by a way no higher than its lowest hop. Values are for the settled form unless they say otherwise. Only intact H₂ was searched, and a split pair may lie lower. Its turning is treated as a harmonic vibration, which is crude in a wide void. A hop moves an O or H by over 1.5 Å to another site, or changes what an H is bonded to. It keeps any trapped electrons at every minimum and saddle on its way, and in r²SCAN has a barrier back of at least 0.15 eV. Its barrier is r²SCAN's highest saddle over the start, with no zero-point energy or correction for images. Where it has several, those within 0.1 eV of that one were tested too, and some lower ones, as where its prefactor is large. Its rate adds the waiting time over any of them that lengthens the wait by a quarter or more in some method. An untested one may still be the slowest. A rate is along that one way, and counts no time in any minimum but the start. A hop's end may fall further. A single hop may be undone, so these aren't the activation energies of diffusion. Climbing-image nudged elastic bands (NEBs) ran towards the likeliest neighbouring minima. A saddle was sought at each hump, and any that converged was relaxed down both sides, until saddles, or NEBs with no hump, joined the two ends, or a few rounds had run. The lowest hops found are given, with each sort of end in turn. Rates are from harmonic transition-state theory with quantum modes and no thermal expansion, times Skodje and Truhlar's tunnelling factor for a parabolic barrier. A prefactor is one saddle's rate divided by exp(−barrier/kT), so it includes the zero-point energy, which the barrier leaves out. Every method's rate has r²SCAN's prefactor, in which any other mode within 15 cm⁻¹ of zero counts as 15. The modes are the whole cell's, at the lower cutoff. Structures and charges are r²SCAN's. In, Ga and Zn count as bonded to O within 2.65, 2.35 and 2.5 Å, and to H within 2.45, 2.2 and 2.25. A bond to O is broken or made if it passes that by 0.15 Å on both sides. Coordinates are in Å from the O, the vacant site, the H or the middle of two H.", "film's_making": "The film is modelled by 7 cubic, periodic and stoichiometric cells of 162 atoms, with no surface and no hydrogen of their own. A learned potential cooled each from a melt, at 10 K/ps from 1,900 to 700 K, at no pressure. 5 more of this film's cells were dropped for beginning to crystallise. r²SCAN relaxed the cells to zero pressure, though a cube keeps a shear stress of about 1 GPa, and aged them: it put a vacancy (neutral, and +2) or a proton at each O, or a hydride beside each metal atom, relaxed, undid that and relaxed again, and kept any form that was over 0.04 eV lower with no O–O or metal–metal bond. A wider search can still find lower ones. A sputtered or ALD film isn't made so, and its structure may differ.", "known_errors": "At 34 sites r²SCAN's search was repeated with twice the effort and another seed. Of their 50 lowest barriers, 37 stayed within 0.05 eV. The rest moved by a median of 24%, and three several-fold, mostly as the defect began in another form. At the full cutoff and with opposite finite differences, 12 hops' r²SCAN prefactors moved by 0.08 of a decade (root mean square; 20%), but the harmonic approximation itself wasn't tested. Converged again in cells eight times as large, in r²SCAN at the lower cutoff, 61 barriers moved by 0.10 eV (root mean square; 12% of their mean), and most where the defect rearranges the film widely. Nine more had saddles whose filled level lay over r²SCAN's conduction edge or within 0.3 eV of it, and at least four of those ionised. Even with their electrons kept at the defect, the nine fell by 25% on average (17% in HSE06 at those structures), and two by over 75%. At the same structures, 31 r²SCAN barriers differed in VASP by 0.05 eV (root mean square; 6%). Against the RPA at the same structures, 36 barriers of defects with H were on average 12% lower in r²SCAN, and 7 to 8% in HSE06 and DD-PBE0, while HISS's scattered by 12%. For 24 of bare vacancies, the root mean square difference was 5% in HSE06 and DD-PBE0, 10% in r²SCAN and 14% in HISS.", "lab_check": "We found no measured barrier or rate that is known to be this defect's, so these values are unchecked. Models of films' anneals and transistors' drift that were built on like calculations have missed their tests against measurements.", "cell": {"atoms": "In36 Zn36 O90", "side_Å": 12.68, "film's_density_g/cm³": 6.32}, "site": "cell 3, site 82, an O that was chosen beside its cell's widest void", "charges": [{"charge": "0", "start": {"hydrogen_is": "H₂", "hydrogen": [{"nearest_O_Å": 2.099, "other_H_Å": 0.756, "Bader_charge_e": 0.05}, {"nearest_O_Å": 2.391, "other_H_Å": 0.756, "Bader_charge_e": -0.08}]}, "search": "33 relaxations at neighbouring places, 29 NEBs and 39 saddles", "ionising": "It can give electrons to the conduction band, as it becomes two hydroxyls. In r²SCAN the lowest such way found has its top 2.16 eV over the start. That is only an upper bound, and has no rate, since the band lies well over its true edge at this k-point.", "hops": [{"hop": "from H₂ to one H on metal and a hydroxyl", "saddles_on_the_way": 1, "H_moves_Å": [2.01, 0.43], "film's_change": {"furthest_move": "Zn by 0.46 Å", "bonds_broken": "1 In–O and 2 Zn–O"}, "saddle": {"its_unstable_mode_moves_most": "H", "hydrogen": [{"nearest_O_Å": 1.267, "next_O_Å": 2.48, "between_those_O_Å": 2.96, "nearest_O's_metals": "Zn at 1.99 Å (5 O), In at 2.05 Å (5 O), In at 2.23 Å (6 O)", "other_H_Å": 0.98, "Bader_charge_e": 0.36}, {"nearest_O_Å": 2.241, "its_metals": "In at 2.29 Å (5 O)", "other_H_Å": 0.98, "Bader_charge_e": -0.42}], "atoms_within_3.5_Å_of_the_moving_H_xyz": "H 0.00 0.00 0.00; H -0.90 0.26 -0.28; O 1.13 -0.24 0.51; Zn 1.64 1.66 0.20; In 0.24 -1.12 2.13; Zn 0.60 0.47 -2.30; O -1.19 -2.06 0.70; O 1.15 -1.50 -1.84; Zn -0.38 -2.43 -1.06; In -1.86 1.51 1.38; O 0.69 2.26 -1.48; O 0.04 2.49 1.31; Zn -2.93 -1.13 -0.27; In 2.93 -1.15 -0.44; O -1.14 0.18 3.00; O -1.14 0.47 -3.17; O -2.38 2.51 -0.48", "imaginary_wavenumber_cm⁻¹": 871}, "end": {"hydrogen_is": "one H on metal and a hydroxyl", "hydrogen": [{"nearest_O_Å": 1.024, "next_O_Å": 1.47, "between_those_O_Å": 2.49, "nearest_O's_metals": "Zn at 1.97 Å (4 O), Zn at 2.06 Å (4 O), Zn at 2.45 Å (5 O)", "other_H_Å": 2.871, "Bader_charge_e": 0.61}, {"nearest_O_Å": 2.531, "its_metals": "Zn at 1.71 Å (4 O), In at 2.14 Å (5 O)", "other_H_Å": 2.871, "Bader_charge_e": -0.47}]}, "end_over_the_start_eV": {"r²SCAN": -0.47, "HSE06": -0.64, "DD-PBE0": -0.64, "HISS": -0.78, "HSE06, relaxed": -0.64}, "barrier_eV": {"r²SCAN": 0.29, "HSE06": 0.29, "DD-PBE0": 0.29, "HISS": 0.38, "HSE06, relaxed": 0.29}, "barrier's_range_across_methods": {"eV": 0.09, "percent_of_their_mean": 30}, "zero-point_change_eV": -0.07, "rates": {"100 °C": {"prefactor_THz": 93.0, "log10_of_the_rate_per_second": {"r²SCAN": 10.1, "HSE06": 10.1, "DD-PBE0": 10.0, "HISS": 8.9, "HSE06, relaxed": 10.1}, "range_in_decades": 1.2, "H's_rate_over_D's": 3.5}, "250 °C": {"prefactor_THz": 36.0, "log10_of_the_rate_per_second": {"r²SCAN": 10.8, "HSE06": 10.8, "DD-PBE0": 10.7, "HISS": 9.9, "HSE06, relaxed": 10.8}, "range_in_decades": 0.9, "H's_rate_over_D's": 2.7}, "400 °C": {"prefactor_THz": 21.0, "log10_of_the_rate_per_second": {"r²SCAN": 11.2, "HSE06": 11.2, "DD-PBE0": 11.1, "HISS": 10.5, "HSE06, relaxed": 11.2}, "range_in_decades": 0.7, "H's_rate_over_D's": 2.3}}}, {"hop": "from H₂ to one H on metal and a hydroxyl", "saddles_on_the_way": 1, "H_moves_Å": [0.97, 1.05], "film's_change": {"furthest_move": "O by 0.62 Å", "move_over_0.5_Å": "1 O and 1 Zn", "bonds_broken": "1 In–O and 2 Zn–O"}, "saddle": {"its_unstable_mode_moves_most": "H", "hydrogen": [{"nearest_O_Å": 2.217, "its_metals": "Zn at 1.86 Å (4 O), In at 2.36 Å (5 O)", "other_H_Å": 0.936, "Bader_charge_e": -0.39}, {"nearest_O_Å": 1.287, "next_O_Å": 2.56, "between_those_O_Å": 2.91, "nearest_O's_metals": "Zn at 1.96 Å (4 O), Zn at 2.00 Å (4 O), In at 2.12 Å (6 O)", "other_H_Å": 0.936, "Bader_charge_e": 0.35}], "atoms_within_3.5_Å_of_the_moving_H_xyz": "H 0.00 0.00 0.00; H -0.10 0.00 0.93; O 0.20 0.18 -1.26; Zn -0.76 1.86 -0.93; Zn -1.50 -1.21 1.11; Zn 2.14 0.30 -0.79; O -0.84 -2.39 -0.36; Zn 1.05 -2.56 0.31; In -0.59 -1.49 -2.29; O -0.99 2.46 0.91; O 0.21 -2.16 2.05; O 2.10 2.13 -0.08; O 2.60 -1.68 -0.49; In -0.51 1.42 2.78; O 2.72 -0.42 1.88; O -1.94 -0.13 2.71", "imaginary_wavenumber_cm⁻¹": 597}, "end": {"hydrogen_is": "one H on metal and a hydroxyl", "hydrogen": [{"nearest_O_Å": 2.333, "its_metals": "Zn at 1.82 Å (4 O), In at 2.02 Å (5 O)", "other_H_Å": 1.349, "Bader_charge_e": -0.48}, {"nearest_O_Å": 1.009, "next_O_Å": 2.47, "between_those_O_Å": 2.86, "nearest_O's_metals": "Zn at 2.01 Å (4 O), Zn at 2.07 Å (4 O), In at 2.17 Å (6 O)", "other_H_Å": 1.349, "Bader_charge_e": 0.53}]}, "end_over_the_start_eV": {"r²SCAN": 0.29, "HSE06": 0.14, "DD-PBE0": 0.14, "HISS": 0.09, "HSE06, relaxed": 0.14}, "barrier_eV": {"r²SCAN": 0.46, "HSE06": 0.41, "DD-PBE0": 0.42, "HISS": 0.45, "HSE06, relaxed": 0.41}, "barrier's_range_across_methods": {"eV": 0.05, "percent_of_their_mean": 12}, "zero-point_change_eV": -0.02, "rates": {"100 °C": {"prefactor_THz": 22.0, "log10_of_the_rate_per_second": {"r²SCAN": 7.1, "HSE06": 7.8, "DD-PBE0": 7.7, "HISS": 7.3, "HSE06, relaxed": 7.7}, "range_in_decades": 0.7, "H's_rate_over_D's": 2.3}, "250 °C": {"prefactor_THz": 13.0, "log10_of_the_rate_per_second": {"r²SCAN": 8.7, "HSE06": 9.2, "DD-PBE0": 9.1, "HISS": 8.8, "HSE06, relaxed": 9.1}, "range_in_decades": 0.5, "H's_rate_over_D's": 2.1}, "400 °C": {"prefactor_THz": 9.4, "log10_of_the_rate_per_second": {"r²SCAN": 9.5, "HSE06": 9.9, "DD-PBE0": 9.8, "HISS": 9.6, "HSE06, relaxed": 9.9}, "range_in_decades": 0.4, "H's_rate_over_D's": 1.9}}}, {"hop": "H₂ moves to another place", "saddles_on_the_way": 1, "H_moves_Å": [4.38, 3.15], "film's_change": {"furthest_move": "Zn by 0.81 Å", "move_over_0.5_Å": "1 Zn", "bonds_broken": "1 Zn–O", "bonds_made": "1 Zn–O"}, "saddle": {"its_unstable_mode_moves_most": "H", "hydrogen": [{"nearest_O_Å": 1.947, "its_metals": "Zn at 2.19 Å (4 O), In at 2.33 Å (5 O)", "other_H_Å": 0.753, "Bader_charge_e": -0.1}, {"nearest_O_Å": 1.774, "its_metals": "Zn at 2.18 Å (4 O)", "other_H_Å": 0.753, "Bader_charge_e": 0.05}], "atoms_within_3.5_Å_of_the_moving_H_xyz": "H 0.00 0.00 0.00; H 0.52 0.53 0.13; O -1.24 -1.50 0.10; Zn 0.89 -1.90 0.60; In -1.54 -0.34 -1.71; O 0.62 -0.74 2.13; O -0.29 1.41 -1.97; Zn -1.35 -0.73 1.94; O 1.78 1.75 0.37; Zn -0.95 2.34 -0.45; Zn 1.72 1.29 -1.51; O -2.62 1.22 -0.49; In 2.06 0.85 2.28; O 1.62 -2.86 -0.93; O -0.33 -1.54 -3.08; O -2.15 0.98 2.54", "imaginary_wavenumber_cm⁻¹": 390}, "end": {"hydrogen_is": "H₂", "hydrogen": [{"nearest_O_Å": 2.284, "its_metals": "Zn at 2.13 Å (4 O), Zn at 2.22 Å (4 O)", "other_H_Å": 0.751, "Bader_charge_e": -0.09}, {"nearest_O_Å": 1.893, "its_metals": "Zn at 2.20 Å (4 O)", "other_H_Å": 0.751, "Bader_charge_e": 0.06}]}, "end_over_the_start_eV": {"r²SCAN": 0.48, "HSE06": 0.48, "DD-PBE0": 0.48, "HISS": 0.48, "HSE06, relaxed": 0.48}, "barrier_eV": {"r²SCAN": 0.88, "HSE06": 0.86, "DD-PBE0": 0.87, "HISS": 0.89, "HSE06, relaxed": 0.86}, "barrier's_range_across_methods": {"eV": 0.03, "percent_of_their_mean": 4}, "zero-point_change_eV": 0.03, "rates": {"100 °C": {"prefactor_THz": 6.1, "log10_of_the_rate_per_second": {"r²SCAN": 0.9, "HSE06": 1.1, "DD-PBE0": 1.1, "HISS": 0.8, "HSE06, relaxed": 1.2}, "range_in_decades": 0.5, "H's_rate_over_D's": 1.2}, "250 °C": {"prefactor_THz": 7.4, "log10_of_the_rate_per_second": {"r²SCAN": 4.4, "HSE06": 4.6, "DD-PBE0": 4.5, "HISS": 4.3, "HSE06, relaxed": 4.6}, "range_in_decades": 0.3, "H's_rate_over_D's": 1.3}, "400 °C": {"prefactor_THz": 8.1, "log10_of_the_rate_per_second": {"r²SCAN": 6.3, "HSE06": 6.5, "DD-PBE0": 6.4, "HISS": 6.3, "HSE06, relaxed": 6.5}, "range_in_decades": 0.3, "H's_rate_over_D's": 1.3}}}]}], "note_on_the_runs": "A run of rough relaxations has up to four, with the time of all and the steps of the longest.", "run_times": ["rough r²SCAN relaxations of a search, in our DFT code, 9 runs (164 atoms): 105 to 474 s each on 8 vCPUs (AMD EPYC).", "rough r²SCAN bands, with their saddles and descents, in our DFT code, 29 runs (164 atoms): 223 to 2,793 s each on 8 vCPUs (AMD EPYC).", "r²SCAN saddle search and single point, in our DFT code, 4 runs (164 atoms): 181 to 694 s each on 8 vCPUs (AMD EPYC).", "single points in HSE06, DD-PBE0, HISS, with the search for lower states, in our DFT code, 6 runs (164 atoms): 34 to 44 s each on one H200.", "HSE06 saddle search and single point, in our DFT code, 3 runs (164 atoms): 24 to 30 s each on one H200.", "r²SCAN relaxation and single point, in our DFT code, 3 runs (164 atoms): 143 to 227 s each on 8 vCPUs (AMD EPYC).", "HSE06 relaxation and single point, in our DFT code, 2 runs (164 atoms): 20 s each on one H200.", "the whole cell's rough r²SCAN force constants, by finite differences, in our DFT code, 4 runs (164 atoms): 152 to 171 s each on one H200.", "HSE06 relaxation and single point, in our DFT code (164 atoms): 24 s on one H100."]}